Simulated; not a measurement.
{"formula": "CsCm(SeO4)2", "space_group": "P-3", "property": "Bader charges", "method": {"name": "r²SCAN, with Bader's analysis of the density", "program": "our DFT code", "known_error": "In our tests on over 100 crystals, our DFT code's and VASP's mean charges of an element differed by 0.01 e in the median, and by about 0.3 e at most, in perchlorates, where our DFT code's match a calculation with all the electrons."}, "notes": ["Sites are numbered by element in the order of the structure's list, and are given only where an element's atoms differ by 0.05 e or more.", "A Bader charge is not an oxidation state: in a salt it's usually smaller, and in an alloy it also counts how the atoms share the space.", "Our own script averages the atoms' charges, and gives any maximum of the density on a bond between two like atoms of a non-metal or metalloid to those atoms.", "The values leave out spin–orbit coupling.", "The remaining notes are on the crystal's structure and ground state.", "Nearly all the compounds of Cm from which the hull is built are copies of like elements' compounds, so a missing competing phase is likelier than usual.", "The gap in r²SCAN is typically 20 to 30% too narrow, by our tests.", "With spin–orbit coupling a gap in r²SCAN is usually too narrow, so it needn't be nearer the real one than the gap without.", "r²SCAN can choose the wrong magnetic order, or give one to a crystal that really has none."], "caution": "The crystal's structure or ground state is in some doubt; see the notes after the results.", "values": {"mean_charges_e": {"Cs": 0.92, "Cm": 2.3, "Se": 3.0, "O": -1.15}, "charges_of_unlike_sites_e": {"O1": -1.1, "O2": -1.17}, "mean_basin_volumes_Å3": {"Cs": 37.8, "Cm": 18.0, "Se": 8.6, "O": 18.8}}, "structure": {"cell": {"a": 5.518, "c": 9.03}, "sites": [["Cs", "1a", 0, 0, 0], ["Cm", "1b", 0, 0, 0.5], ["Se", "2d", "1/3", "2/3", 0.2752], ["O", "2d", "1/3", "2/3", 0.0962], ["O", "6g", 0.0809, 0.365, 0.3401]], "relaxed_in": "r²SCAN", "starting_structure": "a guess, made by putting other elements into another crystal's structure, with its cell estimated from like compounds, by learned potentials and a fit to DFT's volumes"}, "ground_state": {"method": "r²SCAN", "program": "our DFT code", "energy_above_hull_meV_per_atom": 0, "magnetic_order": "antiferromagnetic", "kind_of_order_is_decided_in_this_method": false}, "notes_on_the_results": {"notes": ["The basins leave out 6% of the cell, where the density is under 0.001 electrons per bohr³.", "The remaining notes are on the crystal's structure and ground state.", "The magnetic order is undecided, since the lowest states are too close to rank with confidence.", "The gap depends on the order: in r²SCAN and on the same k-points, another state, with a net moment of 7.0 μB per formula unit, has a gap that is 0.13 eV narrower."]}, "run_times": {"this_property": ["Our DFT code, r²SCAN single point with Bader charges (24 atoms, 96 k-points, spin-polarised): 2.0 min on 16 vCPUs (Intel Xeon)."]}}